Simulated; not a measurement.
{"reaction": "SiCl2(CH3)2 + Al(CH3)3 → SiCl(CH3)3 + Al(CH3)2Cl", "what": "Exchange of ligands in the gas: Cl on Si changes places with CH3 on the Al of Al(CH3)3.", "about": "One reaction of two uncharged molecules in the gas. The first is a precursor for atomic layer or chemical vapour deposition, a fragment of one or the product of its earlier exchanges, and the other a co-reactant, etchant, by-product or radical that it may meet. Such reactions run where doses overlap, and are only analogues of those on a surface. The reaction was listed by rule, so the same pair may react faster in another way, and its molecules may never have been made. Each is taken as a monomer, though some, such as BH3 and many of Al's, dimerise. Formulas show which atoms are joined, and no multiple bonds.", "method": {"program": "PySCF 2.15.1, in Gaussian basis sets with density fitting. Elements beyond Kr have scalar-relativistic core potentials, and lighter ones no relativity.", "search": "The learned potential OrbMol-v2 searched each molecule's shapes, conformers and spins. It sought the path from random guesses with the bonds half made, and by drawing the free molecules together, and followed each saddle down on both sides. Isomers of one complex are taken to interconvert freely.", "structures": "The lowest few forms of each molecule and the lowest path's saddles were relaxed in ωB97X-D3(BJ), in def2-TZVP with def2-SVP on C and H. So were that path's intermediates, and the reactants' complex and the deepest one where the potential binds them by over 34 kJ/mol, in one whole spin. That functional also gave the harmonic vibrations (by finite differences), the dipoles, the Mayer bond orders and the Hirshfeld charges, whose free atoms are spherical, spin-restricted Hartree–Fock ones.", "energies": "Single points on those structures in def2-TZVPD, with no counterpoise correction. ωB97M-V is the main method, and each molecule has the spin that is lowest in it. Open shells are unrestricted, and so is a singlet saddle, pair's complex or molecule with a partly filled d shell, where ωB97X-D3(BJ) finds that lower. Those states were tested for stability only in that functional, from which the others start. The d⁰ molecules of Cr, Ru and Os were tested too, unless a doubt says otherwise, but are taken as open shells only where all four functionals prefer that by 8 kJ/mol or more, since exact exchange favours it. Other singlet molecules are restricted and untested. r²SCAN has no exact exchange, and usually puts barriers too low. Spin–orbit coupling is left out, but for the levels of free O, OH and halogen atoms, which are from separate first-order PBE0 runs in our DFT code.", "CCSD(T)": "On restricted Hartree–Fock orbitals with a frozen core, in def2-TZVPP, plus MP2's change on going to def2-QZVPP. It isn't extrapolated to a complete basis. Transition metals' outer s and p shells, and the d shells of Ga to Br and In to I, are correlated in these valence bases with no counterpoise correction, which overbinds their saddles and complexes (by up to 26 kJ/mol, or 39%, in a few tests in MP2).", "thermal_terms": "Ideal gases at 1 bar, of rigid rotors with unscaled harmonic vibrations, each in one conformer. The entropy of modes under about 100 cm⁻¹ is damped by Grimme's formula. All the methods share these terms.", "rates": "Transition-state theory from the free reactants over each saddle, with Eckart's tunnelling. That is in series with their meeting, as hard spheres 5 Å across, and with the products' parting, by detailed balance with such a meeting (or for a single product, with its falling apart at kT/h). They're forward rates, in the limit of high pressure, with any complex in a steady state. An error of 10 kJ/mol changes one eightfold at 300 °C. The shared entropies' error can be tenfold too, and isn't in the spread."}, "known_errors": ["Against measurements on small molecules, ωB97M-V missed three of our five marks. Its reaction enthalpies are off by 7 kJ/mol on average (8%) in 27 cases with no transition metal, which passed, and by 20 (24%) in 14 with one, which missed. Its 16 rates of abstraction are off threefold on average, which passed. Its 12 other rates are off twentyfold, and their changes between like cases by 106%, which missed. The worst are its only two of transition metals: Ti(NMe2)4 with NH3 is ten million times too slow, for no known reason, and Fe(CO)4 with H2, which changes spin, 20,000 times too fast. Its 20 activation energies are off by 7 kJ/mol (42%), which missed. In that order CCSD(T), which lacks that Ti case, is off by 6%, 16%, elevenfold, eightfold and 21%. Four more cases have no calculated rate. Nearly all the rates are of silanes and germanes, and none is of Mo, W, Ru, Rh or Ir, nor of an exchange between centres, a silylation, an addition to an oxo or a transfer of O.", "In 47 random cases with a rate, most of them small, a separate search from other random starts gave one over ten times higher in 1 (2%), by 300,000 times, and over ten times lower in 2.", "DFT refines only the potential's lowest saddle for a stage, unless that fails. "], "molecules": {"SiCl2(CH3)2": {"spin": "singlet", "reacting_bonds": ["Si–Cl 2.06 Å, order 1.15"], "charges_e": ["Si +0.38"], "dipole_D": 2.48, "symmetry_number": 2}, "Al(CH3)3": {"spin": "singlet", "reacting_bonds": ["Al–C 1.96 Å, order 1.05"], "dipole_D": 0.01, "symmetry_number": 6}, "SiCl(CH3)3": {"spin": "singlet", "reacting_bonds": ["Si–C 1.86 Å, order 1.15"], "charges_e": ["Si +0.39"], "dipole_D": 2.32, "symmetry_number": 3}, "Al(CH3)2Cl": {"spin": "singlet", "reacting_bonds": ["Al–Cl 2.11 Å, order 1.14"], "charges_e": ["Al +0.58"], "dipole_D": 2.18, "symmetry_number": 2}}, "reaction_enthalpy_at_298_K_kJ_mol": {"ωB97M-V": -74.0, "PW6B95-D3(BJ)": -74.0, "PBE0-D3(BJ)": -74.2, "r²SCAN-D4": -75.1, "CCSD(T)": -76.2, "range": "2.2 kJ/mol, 3% of their mean size", "signs": "agree"}, "of_which_zero_point_kJ_mol": 4.2, "reaction_entropy_at_298_K_J_mol_K": -0.9, "ωB97M-V_reaction_free_energy_at_1_bar_kJ_mol": {"100 °C": -73.9, "200 °C": -74.1, "300 °C": -74.4, "400 °C": -74.7}, "paths": [{"whole_spin": "singlet", "tries": 128, "path": "The lowest found. A lower one may exist.", "stages": [{"saddle_between": "the reactants' complex and the products' complex, by descents on the potential, whose saddle is like this one", "imaginary_mode_cm-1": "146i", "enthalpy_over_the_free_reactants_at_298_K_kJ_mol": {"ωB97M-V": 83.7, "PW6B95-D3(BJ)": 76.3, "PBE0-D3(BJ)": 76.9, "r²SCAN-D4": 79.4, "CCSD(T)": 91.4, "range": "15.1 kJ/mol, 19% of their mean size", "signs": "agree"}, "of_which_zero_point_kJ_mol": 10.5, "entropy_at_298_K_J_mol_K": -196.3, "parting": ["Si–Cl 2.38 Å, order 0.59", "Al–C 2.13 Å, order 0.49"], "forming": ["Si–C 2.15 Å, order 0.69", "Al–Cl 2.23 Å, order 0.70"], "charge_on_the_first_reactants_atoms_e": -0.05, "structure_Å": "C 0.00 0.00 0.00; H 1.06 0.29 0.05; H -0.36 -0.21 1.02; H -0.59 0.85 -0.38; Si -0.37 -1.47 -1.08; C -0.60 -1.30 -2.94; H -1.17 -2.16 -3.32; H -1.24 -0.42 -3.11; H 0.33 -1.20 -3.51; Cl -2.51 -1.52 -0.74; Cl -0.36 -3.31 0.43; Al 1.10 -3.96 -1.12; C 1.71 -1.93 -1.35; H 2.33 -1.91 -0.44; H 2.26 -2.50 -2.13; H 1.77 -0.92 -1.79; C 2.65 -4.83 -0.33; H 3.47 -4.94 -1.06; H 3.05 -4.28 0.54; H 2.39 -5.84 0.01; C 0.14 -4.65 -2.67; H -0.93 -4.41 -2.65; H 0.23 -5.75 -2.70; H 0.55 -4.28 -3.63"}], "lowest_complexes_found": [{"what": "the products' complex", "enthalpy_over_the_free_reactants_at_298_K_kJ_mol": {"ωB97M-V": -121.9, "PW6B95-D3(BJ)": -122.7, "PBE0-D3(BJ)": -123.6, "r²SCAN-D4": -121.9, "range": "1.7 kJ/mol, 1% of their mean size", "signs": "agree"}, "entropy_at_298_K_J_mol_K": -163.4, "parting": ["Si–Cl 3.83 Å, order 0.02", "Al–C 3.91 Å, order 0.00"], "forming": ["Si–C 1.85 Å, order 1.18", "Al–Cl 2.15 Å, order 1.00"], "other_bonds_between_the_two": ["Cl–Al 2.50 Å, order 0.38"], "charge_on_the_first_reactants_atoms_e": 0.03}, {"what": "the reactants' complex", "enthalpy_over_the_free_reactants_at_298_K_kJ_mol": {"ωB97M-V": -30.8, "PW6B95-D3(BJ)": -31.9, "PBE0-D3(BJ)": -31.6, "r²SCAN-D4": -29.9, "range": "2.0 kJ/mol, 6% of their mean size", "signs": "agree"}, "entropy_at_298_K_J_mol_K": -157.7, "parting": ["Si–Cl 2.10 Å, order 0.98", "Al–C 1.97 Å, order 1.03"], "forming": ["Si–C 3.87 Å, order 0.00", "Al–Cl 2.61 Å, order 0.27"], "charge_on_the_first_reactants_atoms_e": 0.22}]}], "rates": {"°C": [100, 200, 300, 400], "log10_rate_constant_cm3_per_molecule_and_s": {"ωB97M-V": [-28.4, -25.7, -23.9, -22.6], "PW6B95-D3(BJ)": [-27.3, -24.8, -23.2, -22.0], "PBE0-D3(BJ)": [-27.4, -24.9, -23.2, -22.0], "r²SCAN-D4": [-27.8, -25.2, -23.5, -22.2], "CCSD(T)": [-29.4, -26.5, -24.6, -23.2], "range": [2.1, 1.7, 1.4, 1.2]}, "ωB97M-V_log10_chance_per_collision": [-18.9, -16.2, -14.5, -13.2], "ωB97M-V_limited_at_300_°C_by": "a saddle", "ωB97M-V_tunnelling_factor_at_the_highest_saddle": [1.0, 1.0, 1.0, 1.0]}, "run_times": ["search over shapes, conformers and spins, with the learned potential OrbMol-v2, 4 runs (10 to 14 atoms): 17 to 29 s each on 4 vCPUs (AMD EPYC).", "ωB97X-D3(BJ) relaxations and vibrations, and single points in four functionals, in PySCF, 2 runs (11 to 14 atoms): 169 to 279 s each on 8 vCPUs (Intel Xeon).", "ωB97X-D3(BJ) relaxations and vibrations, and single points in four functionals, in PySCF, 2 runs (10 to 13 atoms): 141 to 320 s each on 4 vCPUs (AMD EPYC).", "search for a reaction's path, with the learned potential OrbMol-v2, 2 runs (24 atoms): 810 to 838 s each on 16 vCPUs (AMD EPYC).", "ωB97X-D3(BJ) saddle search and vibrations, and single points in four functionals, in PySCF (24 atoms): 2,138 s on 8 vCPUs (AMD EPYC).", "ωB97X-D3(BJ) relaxation of a complex, its vibrations, and single points in four functionals, in PySCF, 2 runs (24 atoms): 1,987 to 3,710 s each on 8 vCPUs (AMD EPYC).", "CCSD(T) in a triple-zeta basis, and MP2 in that and a quadruple-zeta one, in PySCF (24 atoms): 9,853 s on 32 vCPUs (AMD EPYC).", "CCSD(T) in a triple-zeta basis, and MP2 in that and a quadruple-zeta one, in PySCF, 3 runs (10 to 13 atoms): 167 to 628 s each on 8 vCPUs (AMD EPYC).", "CCSD(T) in a triple-zeta basis, and MP2 in that and a quadruple-zeta one, in PySCF (14 atoms): 504 s on 16 vCPUs (AMD EPYC)."]}